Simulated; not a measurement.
{"series": "Adsorption of the compounds MCl4 on bare bixbyite In₂O₃(111)", "what_changes": "the central atom M", "about": "These values are gathered from the members' own records, and the series may have further members that aren't given here. A pair of members is compared in the methods that have both. The methods disagree on it if two put it in opposite orders, each by more than any stated margin, and it's otherwise too close to tell if one is within that margin. Signs are counted likewise. A percentage is null where the mean size is within the margin. Agreement between methods doesn't show that they're right.", "quantities": [{"quantity": "adsorption energy, in eV", "methods_and_checks": ["Plane-wave PAW DFT, with one adsorbate in a periodic slab's cell. A learned potential proposed the poses, r²SCAN+rVV10 relaxed the best, and the other functionals took its lowest structure, which they relaxed again on metals and left as it was elsewhere, so another form may be lower in them. Each value is for the lowest structure found in which the adsorbate stays whole, counted from the clean slab and the free adsorbate, and is negative for binding. A member that reacted in every start, or in effect in its lowest structure, is missing. Reactions weren't searched for and no barrier was calculated, so a member with no remark on a lower product may be only metastable too. Members can also differ in their cell, as each one's coverage shows, and unlike surfaces in their slab's thickness and in how fully they're ended."], "members": [{"member": "SiCl4", "note": "0.6 per nm²; Cl partly bonded to the surface's In at 3.10 Å; the search also met a lower product of a reaction, at -3.28 eV in r²SCAN+rVV10; its class is unchecked against measurements", "r²SCAN+rVV10": -0.73, "rev-vdW-DF2": -0.53, "RPBE-D3": -0.54, "HSE06-D3": -0.84, "ωB97M-V": -0.77}, {"member": "TiCl4", "note": "0.6 per nm²; Ti bonded to the surface's O at 1.75 Å, with 1 Ti–Cl bond much stretched, with 1 In–O bond of the slab opened; the search also met a lower product of a reaction, at -3.20 eV in r²SCAN+rVV10; its class is unchecked against measurements; its own record has a doubt", "r²SCAN+rVV10": -2.5, "rev-vdW-DF2": -1.95, "RPBE-D3": -1.86, "HSE06-D3": -2.76, "ωB97M-V": -2.69}, {"member": "ZrCl4", "note": "0.6 per nm²; Zr bonded to the surface's O at 1.97 Å, with 1 Zr–Cl bond much stretched; the search also met a lower product of a reaction, at -3.57 eV in r²SCAN+rVV10; its class is unchecked against measurements; its own record has a doubt", "r²SCAN+rVV10": -2.85, "rev-vdW-DF2": -2.38, "RPBE-D3": -2.32, "HSE06-D3": -3.08, "ωB97M-V": -3.03}, {"member": "HfCl4", "note": "0.6 per nm²; Hf bonded to the surface's O at 1.96 Å, with 1 Hf–Cl bond much stretched; the search also met a lower product of a reaction, at -3.62 eV in r²SCAN+rVV10; its class is unchecked against measurements; its own record has a doubt", "r²SCAN+rVV10": -2.86, "rev-vdW-DF2": -2.38, "RPBE-D3": -2.26, "HSE06-D3": -3.06, "ωB97M-V": -3.02}], "agreement": {"margin": 0.05, "all methods": {"on_each_member's_sign": {"agree": 4, "disagree": 0}, "on_each_pair's_order": {"agree": 5, "disagree": 0, "too_close_to_tell": 1}}, "rev-vdW-DF2 against r²SCAN+rVV10": {"on_each_member's_sign": {"agree": 4, "disagree": 0}, "on_each_pair's_order": {"agree": 5, "disagree": 0, "too_close_to_tell": 1}, "mean_difference": 0.425, "mean_absolute_difference_as_percent_of_the_mean_size": 19.0, "mean_absolute_difference_in_changes_between_members_as_percent_of_their_mean_size": 15.7}, "RPBE-D3 against r²SCAN+rVV10": {"on_each_member's_sign": {"agree": 4, "disagree": 0}, "on_each_pair's_order": {"agree": 5, "disagree": 0, "too_close_to_tell": 1}, "mean_difference": 0.49, "mean_absolute_difference_as_percent_of_the_mean_size": 21.9, "mean_absolute_difference_in_changes_between_members_as_percent_of_their_mean_size": 21.1}, "HSE06-D3 against r²SCAN+rVV10": {"on_each_member's_sign": {"agree": 4, "disagree": 0}, "on_each_pair's_order": {"agree": 5, "disagree": 0, "too_close_to_tell": 1}, "mean_difference": -0.2, "mean_absolute_difference_as_percent_of_the_mean_size": 8.9, "mean_absolute_difference_in_changes_between_members_as_percent_of_their_mean_size": 7.1}, "ωB97M-V against r²SCAN+rVV10": {"on_each_member's_sign": {"agree": 4, "disagree": 0}, "on_each_pair's_order": {"agree": 5, "disagree": 0, "too_close_to_tell": 1}, "mean_difference": -0.142, "mean_absolute_difference_as_percent_of_the_mean_size": 6.4, "mean_absolute_difference_in_changes_between_members_as_percent_of_their_mean_size": 7.0}}}]}